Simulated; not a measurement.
{"material": "P6₃/mmc La(0001) on Pmn2₁ Cu₂HgSiS₄(010)", "family": "metals on semiconductors and insulators", "design": {"substrate": "Cu2HgSiS4", "film": "La", "fit": 1}, "method": "One abrupt interface between two stoichiometric slabs in vacuum, at 0 K, with the film strained to the substrate. Indices are on the axes of each space group's standard setting. Each crystal was relaxed beforehand in r²SCAN+rVV10 in VASP. The learned potential PET-MAD ranked its faces and endings, and with D3 chose the arrangement, and but for magnetic metals and some other magnets set the film's thinning and inner displacements and each slab's far face, which DFT holds as they are. r²SCAN+rVV10 in our DFT code (PAW, 480 eV, dipole correction) relaxed up to 6 Å on each side of the interface, and the same atoms of each slab alone, for up to three pairs of endings. The values are those of the pair with the highest work of separation less the cost of its two cuts, which is the potential's less what the bare slabs gain in DFT. Band edges are those of the unstrained bulk crystals in HSE06, plus any spin–orbit shift from r²SCAN in VASP, lined up by the atoms' potentials in each slab's middle, and followed to the interface along any field there.", "check_against_measurements": {"summary": "The barriers were compared with published measurements on 249 pairs, whatever face was measured and with a pair's two barriers related by its measured gap, and were 0.45 eV off for electrons and 0.53 for holes (root mean square), with the largest misses on wide gaps. Their differences between two substrates under one metal beat predicting none, though for electrons only narrowly without the gaps of over 5 eV, but those between two metals on one substrate didn't: they were 0.44 eV off against 0.38, though 70% of those measured at 0.2 eV or more had the right sign. The works were compared with those of 62 pairs, mostly from liquid drops on ceramics or glass and then raised by 28% (the median by which the solid metals' calculated surface energies exceed their liquids' measured surface tensions), and were 0.76 J/m² too high on average, most of all on nitrides, SiC and diamond, and their differences were worse than predicting none (1.04 against 0.54 J/m²). The dipole is unchecked. Where two metals' barriers were calculated to differ by 0.65 eV or more, the measured difference was typically a third of that, so a ranking of metals is the calculation's, and may not hold in real contacts. The 25 electron barriers that were calculated at 0.6 eV or less, with 1.5 eV or more for holes, were 0.5 eV too low on average. About a fifth of the library was added after this comparison: most of its magnets, ordered alloys and semimetals, every crystal of over 24 atoms, and those with Pr, Nd or a noble gas. Eleven electron barriers with those metals, seven of them Cr's, were then 0.77 eV off, or 0.43 without Cr on BN, which was 2.2 eV too low. Three more were stopped unfinished.", "properties": {"electron barrier": {"bar": "missed, with an error in a change of substrate of 0.63 eV, against a bar of 0.40 and 1.31 for predicting no change", "least_change_taken_as_resolved": "0.65 eV"}, "hole barrier": {"bar": "missed, with an error in a change of substrate of 0.80 eV, against a bar of 0.40 and 1.71 for predicting no change", "least_change_taken_as_resolved": "0.8 eV"}}, "failed": {"a barrier's change between two metals on one substrate": "an error of 0.44 eV, against a bar of 0.40 and 0.38 for predicting no change", "work of separation": "an error in a change of 1.04 J/m², against a bar of 0.45 and 0.54 for predicting no change"}}, "known_limit": "Against measurements of liquid metals on crystals with a gap, this method's works of separation did worse than predicting no change. They are those of ideal, clean faces, and can be many times the measured ones, above all on diamond, SiC and nitrides.", "warnings": ["Nothing tests how far the two crystals would react in time, or whether this interface could be grown. Other faces, endings or oxygen contents can give very different values."], "caution": "Some of these results are doubtful; see the notes after them.", "substrate": {"formula": "Cu2HgSiS4", "space_group": "Pmn2_1", "lattice_lengths_A": [7.58, 6.42, 6.249], "face": "(010)", "cells_in_the_ending": 1, "outer_planes_before_relaxing": "Cu₂S₂, SiS at 0.9 Å, HgS at 1.2 Å", "on_the_relaxed_bare_face": "each element's outermost atom lies at a depth of 0.0 Å for S, 0.8 Å for Cu, 1.0 Å for Si and 1.2 Å for Hg", "hse06_gap_eV": 1.64, "r2scan_rvv10_gap_without_spin_orbit_coupling_eV": 0.74, "spin_orbit_coupling_included": true, "bare_ionisation_energy_eV": 5.91, "bare_electron_affinity_eV": 4.27}, "film": {"formula": "La", "space_group": "P6_3/mmc", "lattice_lengths_A": [3.75, 3.75, 11.956], "face": "(0001)", "cells_in_the_ending": 1, "outer_planes_before_relaxing": "La, La at 3.0 Å", "note": "The lattice lengths are the unstrained crystal's, and the bare levels the strained film's.", "bare_work_function_eV": 3.39}, "fit": "4 cells of La(0001) on 1 of Cu₂HgSiS₄(010), with [1-100] along [001], in 47.4 Å² and 80 atoms; the film is strained by +1.1% and −3.8% in the plane and +1.6% along its normal", "values": {"electron_barrier_eV": 0.9, "hole_barrier_eV": 0.74, "work_of_separation_J_per_m2": 2.3, "shortest_distance_across_A": 2.84, "interface_dipole_eV": -1.78}, "standard_errors": {}, "definitions": {"electron_barrier_eV": "The substrate's conduction edge less the Fermi level.", "hole_barrier_eV": "The Fermi level less the substrate's valence edge.", "work_of_separation_J_per_m2": "The energy to part the interface into two relaxed slabs, with the film still strained.", "shortest_distance_across_A": "The shortest distance between an atom of the substrate and one of the film.", "interface_dipole_eV": "How far joining raises the film's levels against the substrate's, from where a common vacuum level puts them."}, "search": ["the learned potential PET-MAD, with D3's dispersion, relaxed 32 placings, and has a work of separation of 2.08 J/m² for this one", "Cu₂HgSiS₄ ends, before relaxing and in one cell of its face, in Cu₂S₂, SiS at 0.9 Å, HgS at 1.2 Å", "La ends, before relaxing and in one cell of its face, in La, La at 3.0 Å"], "other_endings": [], "bonding": "shortest distance across 2.84 Å (La–S, the film's atom first); contacts within 1.17 times their covalent radii and 0.7 Å of both atoms' shortest: La–S 21.1 per nm² at 2.84–3.13 Å, La–Cu 4.2 per nm² at 3.19–3.20 Å, La–Hg 8.4 per nm² at 3.22–3.53 Å", "structure": {"cell_A": [[6.249, 0.0, 0.0], [0.0, 7.58, 0.0], [0.0, 0.0, 48.0]], "symbols": "S S Cu Cu S Si Hg S S Hg Si S Cu Cu S S S S Cu Cu S Si Hg S S Hg Si S Cu Cu S S S S Cu Cu S Si Hg S S Hg Si S Cu Cu S S S S Cu Cu S Si Hg S S Hg Si S Cu Cu S S La La La La La La La La La La La La La La La La", "substrate_atoms": 64, "positions_from_the_learned_potential_A": [[5.37, 1.7, 6.75], [5.36, 5.9, 6.74], [3.3, 1.82, 7.52], [3.29, 5.77, 7.51], [2.04, 0.01, 7.38], [6.17, 0.01, 7.75], [6.19, 3.81, 7.93], [2.5, 3.79, 8.14], [5.73, 0.0, 9.88], [3.18, 0.0, 9.84], [3.1, 3.8, 10.2], [5.23, 3.79, 10.36], [0.0, 1.87, 11.06], [0.0, 5.71, 11.06], [2.28, 2.07, 11.17], [2.28, 5.52, 11.17], [5.4, 1.69, 13.19], [5.4, 5.89, 13.19], [3.13, 1.91, 13.29], [3.13, 5.67, 13.29], [2.11, 0.0, 14.02], [6.22, 0.0, 14.22], [0.04, 3.79, 14.4], [2.58, 3.79, 14.47], [5.7, 0.0, 16.3], [3.17, 0.0, 16.37], [3.1, 3.79, 16.55], [5.23, 3.79, 16.75], [0.01, 1.88, 17.48], [0.01, 5.7, 17.48], [2.28, 2.1, 17.58], [2.28, 5.48, 17.58], [5.4, 1.69, 19.61], [5.4, 5.89, 19.61], [3.13, 1.91, 19.71], [3.13, 5.67, 19.71], [2.11, 0.0, 20.44], [6.22, 0.0, 20.64], [0.04, 3.79, 20.82], [2.58, 3.79, 20.89], [5.7, 0.0, 22.72], [3.17, 0.0, 22.79], [3.1, 3.79, 22.97], [5.23, 3.79, 23.17], [0.01, 1.88, 23.9], [0.01, 5.7, 23.9], [2.28, 2.1, 24.0], [2.28, 5.48, 24.0], [5.31, 1.69, 25.93], [5.31, 5.88, 25.93], [3.0, 1.77, 26.2], [3.0, 5.8, 26.2], [2.01, 7.57, 27.24], [6.14, 7.58, 26.88], [5.66, 3.78, 27.54], [2.39, 3.79, 27.32], [5.18, 7.58, 28.81], [2.86, 7.57, 30.12], [2.07, 3.79, 29.36], [3.87, 3.82, 30.61], [5.18, 2.27, 29.56], [5.2, 5.32, 29.53], [1.04, 2.22, 30.43], [1.03, 5.33, 30.49], [6.03, 1.94, 41.26], [4.02, 1.94, 38.47], [2.89, 3.69, 35.31], [2.97, 1.88, 32.7], [6.03, 5.73, 41.26], [4.02, 5.73, 38.47], [2.97, 7.5, 35.98], [2.97, 5.73, 32.78], [2.91, 3.83, 41.26], [0.9, 3.84, 38.47], [6.09, 5.57, 35.22], [6.19, 3.74, 32.7], [2.91, 0.04, 41.26], [0.9, 0.05, 38.47], [6.08, 1.62, 35.09], [5.92, 7.56, 31.59]], "relaxed_positions_A": [[5.37, 1.7, 6.75], [5.36, 5.9, 6.74], [3.3, 1.82, 7.52], [3.29, 5.77, 7.51], [2.04, 0.01, 7.38], [6.17, 0.01, 7.75], [6.19, 3.81, 7.93], [2.5, 3.79, 8.14], [5.73, 0.0, 9.88], [3.18, 0.0, 9.84], [3.1, 3.8, 10.2], [5.23, 3.79, 10.36], [0.0, 1.87, 11.06], [0.0, 5.71, 11.06], [2.28, 2.07, 11.17], [2.28, 5.52, 11.17], [5.4, 1.69, 13.19], [5.4, 5.89, 13.19], [3.13, 1.91, 13.29], [3.13, 5.67, 13.29], [2.11, 0.0, 14.02], [6.22, 0.0, 14.22], [0.04, 3.79, 14.4], [2.58, 3.79, 14.47], [5.7, 0.0, 16.3], [3.17, 0.0, 16.37], [3.1, 3.79, 16.55], [5.23, 3.79, 16.75], [0.01, 1.88, 17.48], [0.01, 5.7, 17.48], [2.28, 2.1, 17.58], [2.28, 5.48, 17.58], [5.4, 1.69, 19.61], [5.4, 5.89, 19.61], [3.13, 1.91, 19.71], [3.13, 5.67, 19.71], [2.11, 0.0, 20.44], [6.22, 0.0, 20.64], [0.04, 3.79, 20.82], [2.58, 3.79, 20.89], [5.7, 0.0, 22.72], [3.17, 0.0, 22.79], [3.1, 3.79, 22.97], [5.23, 3.79, 23.17], [0.01, 1.88, 23.9], [0.01, 5.7, 23.9], [2.28, 2.1, 24.0], [2.28, 5.48, 24.0], [5.36, 1.7, 25.96], [5.36, 5.88, 25.96], [3.05, 1.8, 26.16], [3.05, 5.78, 26.17], [2.08, 7.58, 27.21], [6.21, 7.58, 26.91], [5.62, 3.79, 27.6], [2.39, 3.79, 27.35], [5.28, 7.58, 28.87], [2.9, 7.59, 30.09], [2.06, 3.79, 29.38], [3.87, 3.79, 30.63], [5.13, 2.21, 29.59], [5.13, 5.37, 29.6], [1.01, 2.25, 30.5], [1.02, 5.35, 30.48], [6.77, 2.23, 41.37], [4.77, 2.23, 38.58], [3.3, 3.81, 35.5], [2.99, 1.89, 32.7], [6.77, 6.02, 41.37], [4.77, 6.02, 38.58], [3.35, 7.6, 35.6], [3.0, 5.69, 32.7], [3.65, 4.12, 41.37], [1.64, 4.13, 38.58], [6.48, 5.86, 35.3], [6.2, 3.81, 32.71], [3.65, 0.33, 41.37], [1.64, 0.34, 38.58], [6.48, 1.79, 35.32], [6.03, 7.58, 31.71]], "largest_force_eV_per_A": 0.053}, "notes_on_the_results": {"warnings": ["The joined cell has rearranged, moving an atom of S in Cu₂HgSiS₄ by 1.7 Å and an atom of La in La by 2.1 Å, and another search could end elsewhere.", "Alone, the slab of La has rearranged, moving an atom of La by 1.8 Å, much as in the joined cell. Its bare levels are that slab's, and the work is measured against it.", "In the joined cell, through much of the slab of La, some distances between neighbours have changed by about 0.4 Å beyond any strain, so it may no longer have the structure that is named."]}, "run_times": ["structure search with the learned potential PET-MAD and D3 (80 atoms): 133 s on 16 vCPUs (AMD EPYC).", "r²SCAN+rVV10 potentials and edges of a bulk crystal in our DFT code (16 atoms): 8 s on 16 vCPUs (AMD EPYC).", "HSE06 band edges of a bulk crystal in our DFT code (16 atoms): 9 s on 16 vCPUs (AMD EPYC).", "r²SCAN+rVV10 relaxation of a slab in our DFT code, 2 runs (64 to 80 atoms): 104 to 690 s each on 16 vCPUs (Intel Xeon).", "r²SCAN+rVV10 single point of a slab in our DFT code, 2 runs (64 to 80 atoms): 118 to 367 s each on 16 vCPUs (Intel Xeon).", "r²SCAN+rVV10 relaxation of a slab in our DFT code (16 atoms): 293 s on 16 vCPUs (Intel Xeon).", "r²SCAN+rVV10 single point of a slab in our DFT code (16 atoms): 103 s on 16 vCPUs (Intel Xeon)."]}